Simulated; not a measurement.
{"series": "Wet etching by HO₂⁻, as an oxidant, with 3 further water molecules: Ge–H, with H or SiH₃ on the centre", "what_changes": "the number of SiH₃ groups on the centre", "about": "These values are gathered from the members' own records, and the series may have further members that aren't given here. A pair of members is compared in the methods that have both. The methods disagree on it if two put it in opposite orders, each by more than any stated margin, and it's otherwise too close to tell if one is within that margin. Signs are counted likewise. A percentage is null where the mean size is within the margin. Agreement between methods doesn't show that they're right.", "quantities": [{"quantity": "the free-energy barrier at 25 °C, in kJ/mol, as the largest rise from the separate reactants, their complex or an intermediate", "methods_and_checks": ["Each cluster is a free molecule, whose name gives the bond that breaks after a dash, or as atoms 1 and 2 of its SMILES, and one step's rate isn't a film's etch rate. The functionals' values are def2-TZVPD single points by PySCF 2.15.1, in SMD water unless another continuum is named, on B3LYP-D4's structures, which a learned potential proposed, and with B3LYP-D4's vibrations. Any CCSD(T) is Psi4 1.11's DLPNO, with MP2's correction to the basis limit and ωB97M-V's solvation. The separate reactants are the cluster alone, and the etchant with its waters, each at 1 mol/L but for water, which is pure. Every method's barrier is along the path whose top is the lowest found by ωB97M-V, though it may start from a minimum beside that path, and every method's highest free energy is on that same path, which needn't be the lowest by the other methods. These calculations missed their check against measurements. ωB97M-V's barriers are 13 kJ/mol (17%) off on average for molecules in water, and order 49 of 53 clearly different pairs rightly, but its differences are about as far off as the measured ones are large. Against films' etch rates it's 27 kJ/mol (30%) off for Si, Ge and their compounds, and 44 (54%) too low for metals' oxides. It orders only 24 of 35 clear pairs of films rightly, and wrongly makes nitride faster than silica in dilute HF, and Ge slower than Si in H₂O₂.", "In our oxidations by peroxides, ωB97M-V is on average 14 kJ/mol (about 12% of the barrier) above CCSD(T) at 100 highest saddles whose O–O is over 1.7 Å, by up to 49, but on average level with it at 292 shorter ones. So a barrier with a long O–O is probably too high, and its choice between two mechanisms with unlike O–O lengths is unreliable.", "The products' complex is the lowest oxidised form that was found, which may lie further steps beyond the last saddle."], "members": [{"member": "GeH₃–H", "note": "Oxidation in one step.", "ωB97M-V": 152.9, "PBE0-D3(BJ)": 128.0, "r²SCAN-D4": 97.7, "LC-ωPBE-D3(BJ)": 178.5, "CCSD(T)": 131.6, "ωB97M-V in C-PCM": 159.8}, {"member": "GeH₂(SiH₃)–H", "note": "Oxidation in one step. Its record lists a doubt.", "ωB97M-V": 151.1, "PBE0-D3(BJ)": 125.3, "r²SCAN-D4": 93.8, "LC-ωPBE-D3(BJ)": 176.4, "CCSD(T)": 126.7, "ωB97M-V in C-PCM": 158.6}, {"member": "GeH(SiH₃)₂–H", "note": "Oxidation in one step.", "ωB97M-V": 144.7, "PBE0-D3(BJ)": 121.4, "r²SCAN-D4": 90.5, "LC-ωPBE-D3(BJ)": 169.1, "ωB97M-V in C-PCM": 154.7}, {"member": "Ge(SiH₃)₃–H", "note": "Oxidation in one step.", "ωB97M-V": 139.8, "PBE0-D3(BJ)": 114.1, "r²SCAN-D4": 77.7, "LC-ωPBE-D3(BJ)": 166.0, "ωB97M-V in C-PCM": 145.0}], "agreement": {"margin": 4.0, "all methods": {"on_each_member's_sign": {"agree": 4, "disagree": 0}, "on_each_pair's_order": {"agree": 3, "disagree": 0, "too_close_to_tell": 3}}, "PBE0-D3(BJ) against ωB97M-V": {"on_each_member's_sign": {"agree": 4, "disagree": 0}, "on_each_pair's_order": {"agree": 4, "disagree": 0, "too_close_to_tell": 2}, "mean_difference": -24.9, "mean_absolute_difference_as_percent_of_the_mean_size": 16.9, "mean_absolute_difference_in_changes_between_members_as_percent_of_their_mean_size": 18.2}, "r²SCAN-D4 against ωB97M-V": {"on_each_member's_sign": {"agree": 4, "disagree": 0}, "on_each_pair's_order": {"agree": 4, "disagree": 0, "too_close_to_tell": 2}, "mean_difference": -57.2, "mean_absolute_difference_as_percent_of_the_mean_size": 38.9, "mean_absolute_difference_in_changes_between_members_as_percent_of_their_mean_size": 56.5}, "LC-ωPBE-D3(BJ) against ωB97M-V": {"on_each_member's_sign": {"agree": 4, "disagree": 0}, "on_each_pair's_order": {"agree": 4, "disagree": 0, "too_close_to_tell": 2}, "mean_difference": 25.4, "mean_absolute_difference_as_percent_of_the_mean_size": 17.2, "mean_absolute_difference_in_changes_between_members_as_percent_of_their_mean_size": 12.5}, "ωB97M-V in C-PCM against ωB97M-V": {"on_each_member's_sign": {"agree": 4, "disagree": 0}, "on_each_pair's_order": {"agree": 4, "disagree": 0, "too_close_to_tell": 2}, "mean_difference": 7.4, "mean_absolute_difference_as_percent_of_the_mean_size": 5.0, "mean_absolute_difference_in_changes_between_members_as_percent_of_their_mean_size": 32.8}, "CCSD(T) against ωB97M-V": {"on_each_member's_sign": {"agree": 2, "disagree": 0}, "on_each_pair's_order": {"agree": 0, "disagree": 0, "too_close_to_tell": 1}, "mean_difference": -22.9, "mean_absolute_difference_as_percent_of_the_mean_size": 15.0, "mean_absolute_difference_in_changes_between_members_as_percent_of_their_mean_size": null}}}, {"quantity": "the path's highest free energy above the separate reactants at 25 °C, in kJ/mol", "methods_and_checks": ["Each cluster is a free molecule, whose name gives the bond that breaks after a dash, or as atoms 1 and 2 of its SMILES, and one step's rate isn't a film's etch rate. The functionals' values are def2-TZVPD single points by PySCF 2.15.1, in SMD water unless another continuum is named, on B3LYP-D4's structures, which a learned potential proposed, and with B3LYP-D4's vibrations. Any CCSD(T) is Psi4 1.11's DLPNO, with MP2's correction to the basis limit and ωB97M-V's solvation. The separate reactants are the cluster alone, and the etchant with its waters, each at 1 mol/L but for water, which is pure. Every method's barrier is along the path whose top is the lowest found by ωB97M-V, though it may start from a minimum beside that path, and every method's highest free energy is on that same path, which needn't be the lowest by the other methods. These calculations missed their check against measurements. ωB97M-V's barriers are 13 kJ/mol (17%) off on average for molecules in water, and order 49 of 53 clearly different pairs rightly, but its differences are about as far off as the measured ones are large. Against films' etch rates it's 27 kJ/mol (30%) off for Si, Ge and their compounds, and 44 (54%) too low for metals' oxides. It orders only 24 of 35 clear pairs of films rightly, and wrongly makes nitride faster than silica in dilute HF, and Ge slower than Si in H₂O₂.", "In our oxidations by peroxides, ωB97M-V is on average 14 kJ/mol (about 12% of the barrier) above CCSD(T) at 100 highest saddles whose O–O is over 1.7 Å, by up to 49, but on average level with it at 292 shorter ones. So a barrier with a long O–O is probably too high, and its choice between two mechanisms with unlike O–O lengths is unreliable.", "The products' complex is the lowest oxidised form that was found, which may lie further steps beyond the last saddle."], "members": [{"member": "GeH₃–H", "ωB97M-V": 152.9, "PBE0-D3(BJ)": 128.0, "r²SCAN-D4": 97.7, "LC-ωPBE-D3(BJ)": 178.5, "CCSD(T)": 131.6, "ωB97M-V in C-PCM": 159.8}, {"member": "GeH₂(SiH₃)–H", "ωB97M-V": 151.1, "PBE0-D3(BJ)": 125.3, "r²SCAN-D4": 93.8, "LC-ωPBE-D3(BJ)": 176.4, "CCSD(T)": 126.7, "ωB97M-V in C-PCM": 158.6}, {"member": "GeH(SiH₃)₂–H", "ωB97M-V": 144.7, "PBE0-D3(BJ)": 121.4, "r²SCAN-D4": 90.5, "LC-ωPBE-D3(BJ)": 169.1, "ωB97M-V in C-PCM": 154.7}, {"member": "Ge(SiH₃)₃–H", "ωB97M-V": 139.8, "PBE0-D3(BJ)": 114.1, "r²SCAN-D4": 77.7, "LC-ωPBE-D3(BJ)": 166.0, "ωB97M-V in C-PCM": 145.0}], "agreement": {"margin": 4.0, "all methods": {"on_each_member's_sign": {"agree": 4, "disagree": 0}, "on_each_pair's_order": {"agree": 3, "disagree": 0, "too_close_to_tell": 3}}, "PBE0-D3(BJ) against ωB97M-V": {"on_each_member's_sign": {"agree": 4, "disagree": 0}, "on_each_pair's_order": {"agree": 4, "disagree": 0, "too_close_to_tell": 2}, "mean_difference": -24.9, "mean_absolute_difference_as_percent_of_the_mean_size": 16.9, "mean_absolute_difference_in_changes_between_members_as_percent_of_their_mean_size": 18.2}, "r²SCAN-D4 against ωB97M-V": {"on_each_member's_sign": {"agree": 4, "disagree": 0}, "on_each_pair's_order": {"agree": 4, "disagree": 0, "too_close_to_tell": 2}, "mean_difference": -57.2, "mean_absolute_difference_as_percent_of_the_mean_size": 38.9, "mean_absolute_difference_in_changes_between_members_as_percent_of_their_mean_size": 56.5}, "LC-ωPBE-D3(BJ) against ωB97M-V": {"on_each_member's_sign": {"agree": 4, "disagree": 0}, "on_each_pair's_order": {"agree": 4, "disagree": 0, "too_close_to_tell": 2}, "mean_difference": 25.4, "mean_absolute_difference_as_percent_of_the_mean_size": 17.2, "mean_absolute_difference_in_changes_between_members_as_percent_of_their_mean_size": 12.5}, "ωB97M-V in C-PCM against ωB97M-V": {"on_each_member's_sign": {"agree": 4, "disagree": 0}, "on_each_pair's_order": {"agree": 4, "disagree": 0, "too_close_to_tell": 2}, "mean_difference": 7.4, "mean_absolute_difference_as_percent_of_the_mean_size": 5.0, "mean_absolute_difference_in_changes_between_members_as_percent_of_their_mean_size": 32.8}, "CCSD(T) against ωB97M-V": {"on_each_member's_sign": {"agree": 2, "disagree": 0}, "on_each_pair's_order": {"agree": 0, "disagree": 0, "too_close_to_tell": 1}, "mean_difference": -22.9, "mean_absolute_difference_as_percent_of_the_mean_size": 15.0, "mean_absolute_difference_in_changes_between_members_as_percent_of_their_mean_size": null}}}]}